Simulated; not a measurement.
{"series": "Ordered monolayers: R = benzyl; bare Cu(111); 4.55 molecules per nm²", "what_changes": "the head", "about": "These values are gathered from the members' own records, and the series may have further members that aren't given here. A pair of members is compared in the methods that have both. The methods disagree on it if two put it in opposite orders, each by more than any stated margin, and it's otherwise too close to tell if one is within that margin. Signs are counted likewise. A percentage is null where the mean size is within the margin. Agreement between methods doesn't show that they're right.", "quantities": [{"quantity": "the energy of the equation, per molecule, in eV", "methods_and_checks": ["Plane-wave PAW DFT in VASP 6.6.1, at 0 K with no vibrations. rev-vdW-DF2 relaxed the structures, and r²SCAN+rVV10, optB88-vdW and BEEF-vdW are single points on those. These calculations missed our marks against measured monolayers, as their changes of work function are off by 69 to 87%, mostly too negative, and their energies are unchecked. A second, harder search of 55 random layers found a packing over 0.1 eV lower for 3 of them, by up to 0.3 eV (16%). It moved their changes of work function, which depend strongly on the packing, by about 0.14 eV (12%) on average, and by up to 1.6 eV."], "members": [{"member": "R–COOH → RCOO* + ½ H₂", "rev-vdW-DF2": -1.02, "r²SCAN+rVV10": -1.27, "optB88-vdW": -1.3, "BEEF-vdW": -0.61}, {"member": "R–SH → RS* + ½ H₂", "rev-vdW-DF2": -1.56, "r²SCAN+rVV10": -1.8, "optB88-vdW": -1.71, "BEEF-vdW": -1.13}], "agreement": {"margin": 0.1, "all methods": {"on_each_member's_sign": {"agree": 2, "disagree": 0}, "on_each_pair's_order": {"agree": 1, "disagree": 0}}, "r²SCAN+rVV10 against rev-vdW-DF2": {"on_each_member's_sign": {"agree": 2, "disagree": 0}, "on_each_pair's_order": {"agree": 1, "disagree": 0}, "mean_difference": -0.245, "mean_absolute_difference_as_percent_of_the_mean_size": 19.0, "mean_absolute_difference_in_changes_between_members_as_percent_of_their_mean_size": 1.9}, "optB88-vdW against rev-vdW-DF2": {"on_each_member's_sign": {"agree": 2, "disagree": 0}, "on_each_pair's_order": {"agree": 1, "disagree": 0}, "mean_difference": -0.215, "mean_absolute_difference_as_percent_of_the_mean_size": 16.7, "mean_absolute_difference_in_changes_between_members_as_percent_of_their_mean_size": 24.1}, "BEEF-vdW against rev-vdW-DF2": {"on_each_member's_sign": {"agree": 2, "disagree": 0}, "on_each_pair's_order": {"agree": 1, "disagree": 0}, "mean_difference": 0.42, "mean_absolute_difference_as_percent_of_the_mean_size": 32.6, "mean_absolute_difference_in_changes_between_members_as_percent_of_their_mean_size": 3.7}}}, {"quantity": "the change of work function, in eV", "methods_and_checks": ["Plane-wave PAW DFT in VASP 6.6.1, at 0 K with no vibrations. rev-vdW-DF2 relaxed the structures, and r²SCAN+rVV10, optB88-vdW and BEEF-vdW are single points on those. These calculations missed our marks against measured monolayers, as their changes of work function are off by 69 to 87%, mostly too negative, and their energies are unchecked. A second, harder search of 55 random layers found a packing over 0.1 eV lower for 3 of them, by up to 0.3 eV (16%). It moved their changes of work function, which depend strongly on the packing, by about 0.14 eV (12%) on average, and by up to 1.6 eV."], "members": [{"member": "R–COOH → RCOO* + ½ H₂", "rev-vdW-DF2": -0.82, "r²SCAN+rVV10": -0.87, "optB88-vdW": -0.76, "BEEF-vdW": -0.64}, {"member": "R–SH → RS* + ½ H₂", "rev-vdW-DF2": -1.16, "r²SCAN+rVV10": -1.19, "optB88-vdW": -1.1, "BEEF-vdW": -1.0}], "agreement": {"margin": 0.3, "all methods": {"on_each_member's_sign": {"agree": 2, "disagree": 0}, "on_each_pair's_order": {"agree": 1, "disagree": 0}}, "r²SCAN+rVV10 against rev-vdW-DF2": {"on_each_member's_sign": {"agree": 2, "disagree": 0}, "on_each_pair's_order": {"agree": 1, "disagree": 0}, "mean_difference": -0.04, "mean_absolute_difference_as_percent_of_the_mean_size": 4.0, "mean_absolute_difference_in_changes_between_members_as_percent_of_their_mean_size": 5.9}, "optB88-vdW against rev-vdW-DF2": {"on_each_member's_sign": {"agree": 2, "disagree": 0}, "on_each_pair's_order": {"agree": 1, "disagree": 0}, "mean_difference": 0.06, "mean_absolute_difference_as_percent_of_the_mean_size": 6.1, "mean_absolute_difference_in_changes_between_members_as_percent_of_their_mean_size": 0.0}, "BEEF-vdW against rev-vdW-DF2": {"on_each_member's_sign": {"agree": 2, "disagree": 0}, "on_each_pair's_order": {"agree": 1, "disagree": 0}, "mean_difference": 0.17, "mean_absolute_difference_as_percent_of_the_mean_size": 17.2, "mean_absolute_difference_in_changes_between_members_as_percent_of_their_mean_size": 5.9}}}]}